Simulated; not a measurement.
{"series": "Adsorption of NH3 on GaN(10-10)", "what_changes": "how the surface is ended", "about": "These values are gathered from the members' own records, and the series may have further members that aren't given here. A pair of members is compared in the methods that have both. The methods disagree on it if two put it in opposite orders, each by more than any stated margin, and it's otherwise too close to tell if one is within that margin. Signs are counted likewise. A percentage is null where the mean size is within the margin. Agreement between methods doesn't show that they're right.", "quantities": [{"quantity": "adsorption energy, in eV", "methods_and_checks": ["Plane-wave PAW DFT, with one adsorbate in a periodic slab's cell. A learned potential proposed the poses, r²SCAN+rVV10 relaxed the best, and the other functionals took its lowest structure, which they relaxed again on metals and left as it was elsewhere, so another form may be lower in them. Each value is for the lowest structure found in which the adsorbate stays whole, counted from the clean slab and the free adsorbate, and is negative for binding. A member that reacted in every start, or in effect in its lowest structure, is missing. Reactions weren't searched for and no barrier was calculated, so a member with no remark on a lower product may be only metastable too. Members can also differ in their cell, as each one's coverage shows, and unlike surfaces in their slab's thickness and in how fully they're ended."], "members": [{"member": "bare GaN(10-10)", "note": "1.0 per nm²; N bonded to the surface's Ga at 2.05 Å, hydrogen-bonded; its class is unchecked against measurements", "r²SCAN+rVV10": -1.65, "rev-vdW-DF2": -1.5, "RPBE-D3": -1.39, "HSE06-D3": -1.62, "ωB97M-V": -1.6}, {"member": "GaN(10-10), with one F on each top Ga and one H on each top N", "note": "1.0 per nm²; hydrogen-bonded; its class is unchecked against measurements", "r²SCAN+rVV10": -0.71, "rev-vdW-DF2": -0.65, "RPBE-D3": -0.64, "HSE06-D3": -0.7, "ωB97M-V": -0.67}, {"member": "GaN(10-10), with one NH₂ on each top Ga and one H on each top N", "note": "1.0 per nm²; hydrogen-bonded; its class is unchecked against measurements", "r²SCAN+rVV10": -0.41, "rev-vdW-DF2": -0.36, "RPBE-D3": -0.38, "HSE06-D3": -0.41, "ωB97M-V": -0.39}, {"member": "GaN(10-10), with one OH on each top Ga and one H on each top N", "note": "1.0 per nm²; hydrogen-bonded; its class is unchecked against measurements", "r²SCAN+rVV10": -0.54, "rev-vdW-DF2": -0.51, "RPBE-D3": -0.49, "HSE06-D3": -0.53, "ωB97M-V": -0.49}], "agreement": {"margin": 0.05, "all methods": {"on_each_member's_sign": {"agree": 4, "disagree": 0}, "on_each_pair's_order": {"agree": 6, "disagree": 0}}, "rev-vdW-DF2 against r²SCAN+rVV10": {"on_each_member's_sign": {"agree": 4, "disagree": 0}, "on_each_pair's_order": {"agree": 6, "disagree": 0}, "mean_difference": 0.0725, "mean_absolute_difference_as_percent_of_the_mean_size": 8.8, "mean_absolute_difference_in_changes_between_members_as_percent_of_their_mean_size": 9.5}, "RPBE-D3 against r²SCAN+rVV10": {"on_each_member's_sign": {"agree": 4, "disagree": 0}, "on_each_pair's_order": {"agree": 6, "disagree": 0}, "mean_difference": 0.102, "mean_absolute_difference_as_percent_of_the_mean_size": 12.4, "mean_absolute_difference_in_changes_between_members_as_percent_of_their_mean_size": 18.3}, "HSE06-D3 against r²SCAN+rVV10": {"on_each_member's_sign": {"agree": 4, "disagree": 0}, "on_each_pair's_order": {"agree": 6, "disagree": 0}, "mean_difference": 0.0125, "mean_absolute_difference_as_percent_of_the_mean_size": 1.5, "mean_absolute_difference_in_changes_between_members_as_percent_of_their_mean_size": 2.3}, "ωB97M-V against r²SCAN+rVV10": {"on_each_member's_sign": {"agree": 4, "disagree": 0}, "on_each_pair's_order": {"agree": 6, "disagree": 0}, "mean_difference": 0.04, "mean_absolute_difference_as_percent_of_the_mean_size": 4.8, "mean_absolute_difference_in_changes_between_members_as_percent_of_their_mean_size": 2.6}}}]}